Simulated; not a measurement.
{"property": "local vibrational modes of a defect", "host": "rhombohedral LaAlO₃", "formula": "LaAlO3", "defect": "Mg on a site of Al paired with N on a site of O", "symbol": "Mg_Al–N_O", "charge": "+2", "space_group_of_the_host": "R-3c", "series": ["Local modes of N on a site of O paired with another defect, in rhombohedral LaAlO₃", "Local modes of Mg_Al–N_O in rhombohedral LaAlO₃, by charge", "Local modes of Mg_Al–N_O(+2) across hosts"], "method": "Every value is calculated by DFT, and not measured, in the plane-wave PAW program VASP 6.6.1, and is in the meta-GGA r²SCAN unless it's under another method's name. The cell has 80 sites, on the lattice of r²SCAN in our DFT code, with one mean-value k-point, a cutoff of 500 eV and the PAW files Al, La_GW, Mg, N_GW_new and O_GW_new. Its charge has a uniform background, and its forces no correction for that. Each run began with a rough one in PBEsol, from neutral atoms, whose mismatch in charge can set off a BRMIX warning there. The form and spin that it starts from were the lowest at this charge in HSE06, in a search of many sites, shapes and spins in our DFT code, on an earlier build, in which this charge is stable for some Fermi levels. That leaves out states whose carrier spreads into the host's bands. Such a search misses a lower form in about 4% of cases. r²SCAN relaxed that start, and moved the light atom (N#1) by ±0.02 Å along three axes. The other force constants began as the perfect supercell's in r²SCAN, with guessed springs for new bonds. Those that a local mode needs were then calculated, by further moves along it, until at least 95% of it lay along calculated moves. That analysis is by our own code. To compare methods, the screened hybrid HSE06 and the GGAs PBEsol and RPBE were each set to relax the defect in that cell, and to move it there along the highest of those modes, up to three (only the highest of a degenerate set), allowing for a small change in their shape. All keep that one lattice. Each method's own would change its values. There is no dispersion term, spin–orbit coupling, temperature or zero-point expansion of the lattice.", "lab_check": "For modes of heavier atoms, r²SCAN passed a check against 45 measured lines in semiconductors, with none in an oxide. It found no mode for one. Its harmonic values of the rest were 2.0% off on average and 9% at worst, and its changes between defects in one host were 8% off, with the right sign in 269 of the 270 that were over 3%. HSE06 was about 2% off, and PBEsol and RPBE 3 to 4% too low. Over both H and heavier atoms, 45 isotope shifts were 4.6% off. Most of the measured lines were read in abstracts, reviews and tables, and no mode in a gap of the host's bands was among them.", "known_error": "In 95 defects in oxides, nitrides and other crystals with wide gaps, a cell of about twice this size changed local modes by 0.5% on average and 2.6% at most, but for one that relaxed otherwise. A 2×2×2 k-mesh changed those of about 120 defects by 0.2% on average and 3% at most. Harder PAW files at 950 eV changed 115 defects' modes by 0.5% on average and 7% at most. Moving every atom changed three defects' by at most 0.2%. A mode near a band's edge can count as local in one cell and not in another, and one can be missed if it's weakly localised, above all in a gap, or if it lies mostly on a displaced neighbour. Under 1,000 cm⁻¹ HSE06's values, which come from its forces, are now and then rough. ", "definitions": "A local mode here lies outside the perfect crystal's phonon bands (over 1% above their top, or in a gap and 2.5% clear of them), and has at least 30% of its kinetic energy on the light atoms and their neighbours. The defect's other atoms may have modes of their own, which are given apart, and only where they were calculated and lie over 2% above the bands. The point group is that of the atoms within about 3 Å of the defect, to 0.05 Å. Modes that it makes degenerate are given as one, at their mean, since the cell's shape and its k-points can split them, and can lower the point group too. Wavenumbers are harmonic unless they're called anharmonic, and are for each element's commonest isotope. Whether a mode shows in infrared absorption or Raman scattering isn't calculated. A light atom's force constants and own wavenumbers are with every other atom held, along its three principal axes, and aren't lines of a spectrum. Its quartiles are those of the wavenumbers among which its kinetic energy along that axis is shared once all atoms move. Inside the host's bands these are rough, since they rest mostly on the perfect crystal's force constants, and are no sharp lines. A small v is a vacancy.", "notes": ["In the search this charge was not stable in r²SCAN, so it may not occur in equilibrium."], "structure_in_r²SCAN": {"shape": "One Mg lies on a 6-fold site of Al, with 5 O at 1.92 to 1.99 Å. One N lies between the sites, with 2 O at 1.47 to 1.50 Å, 1 Al at 1.84 Å and 2 La at 2.42 to 2.66 Å. A 6-fold site of O is empty, 1.98 Å from the Mg and 1.29 Å from the N. Those two atoms are 3.04 Å apart. Of the host's other atoms, these have drawn apart: O–Al from 1.90 to 2.54 Å.", "point_group": "C1", "atoms_Å": {"N#1": "0.000 0.000 0.000", "O#2": "-1.037 0.539 0.890", "O#3": "0.487 -1.225 0.710", "Al#4": "-1.196 -1.368 -0.269", "La#5": "2.078 0.610 1.078", "La#6": "-0.874 2.168 -1.261", "Mg#7": "1.904 0.508 -2.316", "O#8": "-2.101 -2.088 1.006"}, "largest_force_left_eV/Å": 0.005}, "electrons_in_r²SCAN": {"net_spin_μB": 0, "least_gap_within_one_spin_at_the_k_point_eV": 4.28, "energies_of_other_net_spins_above_it_unrelaxed_eV": {"2 μB": 3.89}}, "top_of_the_host's_phonon_bands_in_r²SCAN": "767 cm⁻¹, from the force constants of a perfect cell of 160 sites. Those lack the long-range field of the longest longitudinal optical waves, which may lie higher, or in a gap. Without that field a gap among the optical bands can also close, and a mode in it then isn't listed.", "local_modes": [{"r²SCAN_wavenumber_cm⁻¹": 913, "degeneracy": 1, "lies": "19% above the host's phonon bands", "shares_of_its_kinetic_energy": {"N#1": 0.41, "O#8": 0.17, "Al#4": 0.16, "O#3": 0.1, "O#2": 0.1}, "moves_for_a_longest_of_1": {"N#1": "0.53 0.65 -0.54", "O#2": "-0.30 0.10 0.33", "O#3": "0.12 -0.32 0.32", "Al#4": "-0.32 -0.32 0.02", "O#8": "0.37 0.25 -0.41"}, "changes_of_bonds_with_those_moves": {"N#1–O#2": 0.91, "N#1–O#3": 1.07, "N#1–Al#4": 1.19, "N#1–La#5": -0.38, "N#1–La#6": -0.62}, "direction_of_N#1's_move": "57° from the c axis", "isotopes_in_r²SCAN": [{"change": "¹⁵N in place of ¹⁴N at N#1", "wavenumber_cm⁻¹": 903, "shift_cm⁻¹": -9.9}], "by_method_cm⁻¹": {"r²SCAN": 913, "HSE06": 962, "PBEsol": 895, "RPBE": 886}, "methods'_range_as_%_of_their_mean": 8.2}, {"r²SCAN_wavenumber_cm⁻¹": 891, "degeneracy": 1, "lies": "16% above the host's phonon bands", "shares_of_its_kinetic_energy": {"O#8": 0.47, "Al#4": 0.19, "N#1": 0.12, "O#2": 0.07, "O#3": 0.04}, "moves_for_a_longest_of_1": {"N#1": "0.22 0.21 -0.45", "O#2": "-0.23 0.14 0.29", "O#3": "0.11 -0.19 0.20", "Al#4": "0.21 0.06 -0.43", "O#8": "-0.59 -0.39 0.70"}, "changes_of_bonds_with_those_moves": {"N#1–O#2": 0.75, "N#1–O#3": 0.6, "N#1–Al#4": 0.12, "N#1–La#6": -0.32}, "isotopes_in_r²SCAN": [{"change": "¹⁵N in place of ¹⁴N at N#1", "wavenumber_cm⁻¹": 885, "shift_cm⁻¹": -5.8}, {"change": "¹⁸O in place of ¹⁶O at O#8", "wavenumber_cm⁻¹": 864, "shift_cm⁻¹": -26.5}], "by_method_cm⁻¹": {"r²SCAN": 891, "HSE06": 888, "PBEsol": 863, "RPBE": 864}, "methods'_range_as_%_of_their_mean": 3.1}], "modes_above_the_bands_on_the_defect's_other_atoms": [{"r²SCAN_wavenumber_cm⁻¹": 853, "atom_with_the_largest_share": "O (69%), 2.7 Å from the nearest light atom, with Al at 1.75 Å, Al at 1.88 Å, La at 2.54 Å and La at 2.74 Å"}, {"r²SCAN_wavenumber_cm⁻¹": 850, "atom_with_the_largest_share": "O (62%), 3.0 Å from the nearest light atom, with Al at 1.73 Å, Al at 1.89 Å, La at 2.52 Å, La at 2.68 Å and La at 2.87 Å"}, {"r²SCAN_wavenumber_cm⁻¹": 809, "atom_with_the_largest_share": "O (38%), 5.7 Å from the nearest light atom, with Al at 1.79 Å, Al at 1.89 Å, La at 2.49 Å, La at 2.69 Å and La at 2.70 Å"}], "light_atoms_in_r²SCAN": [{"atom": "N#1", "neighbours_Å": {"O#2": 1.469, "O#3": 1.497, "Al#4": 1.837, "La#5": 2.42, "La#6": 2.656}, "principal_axes": [{"axis": "-0.57 -0.71 0.41", "force_constant_eV/Å²": 27.2, "own_wavenumber_cm⁻¹": 727, "quartiles_cm⁻¹": [390, 850, 910]}, {"axis": "0.58 0.01 0.82", "force_constant_eV/Å²": 20.7, "own_wavenumber_cm⁻¹": 634, "quartiles_cm⁻¹": [460, 700, 740]}, {"axis": "0.58 -0.71 -0.40", "force_constant_eV/Å²": 14.2, "own_wavenumber_cm⁻¹": 526, "quartiles_cm⁻¹": [220, 460, 700]}]}], "bonds_by_method_Å": {"mean from N#1 to O#2 and O#3": {"r²SCAN": 1.483, "HSE06": 1.455, "PBEsol": 1.476, "RPBE": 1.498}}, "host_crystal": {"primitive_cell_Å": ["-2.6844 1.5498 4.3704", "-2.6844 -1.5498 -4.3704", "0.0000 -3.0997 4.3704"], "supercell_matrices": {"80 sites": [[0, 0, 2], [2, 0, 0], [0, 2, 0]]}}, "run_times": ["r²SCAN relaxation, force constants and local modes, in VASP, in the small cell, begun again by direct minimisation as density mixing had failed (80 atoms): 30,239 s on 16 vCPUs (Intel Xeon).", "HSE06 relaxation and displacements, in VASP, in the small cell (80 atoms): 3,233 s on 32 vCPUs (Intel Xeon).", "PBEsol relaxation and displacements, in VASP, in the small cell (80 atoms): 1,509 s on 16 vCPUs (AMD EPYC).", "RPBE relaxation and displacements, in VASP, in the small cell (80 atoms): 1,548 s on 16 vCPUs (AMD EPYC).", "r²SCAN single point at another spin, in VASP, in the small cell (80 atoms): 344 s on 16 vCPUs (AMD EPYC)."]}